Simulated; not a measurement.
{"formula": "ZrIr6Si4", "space_group": "P-6m2", "property": "plasma frequency and Fermi velocity", "method": {"name": "r²SCAN", "program": "The DFT code and BoltzTraP2 26.3.1", "known_error": "In our tests on 28 metals, its plasma frequencies missed the measured ones by 13% in the median and were mostly too high, most of all in the magnets Fe and FeSn, at 1.7 and 2.6 times the measured."}, "notes": ["BoltzTraP2 interpolated the bands from 126 irreducible k-points. The sums over the Fermi surface are at 300 K, without spin–orbit coupling. The plasma frequency is Drude's, unscreened. All electrons are taken to have one mean free path λ, which isn't calculated. Correlations that make electrons heavier are left out."], "values": {"plasma_frequency_eV": 2.55, "rms_fermi_velocity_1e5_m_per_s": 2.71, "resistivity_times_mean_free_path_1e-16_ohm_m2": 23.3, "lowest_plasma_frequency_eV": 2.37, "highest_plasma_frequency_eV": 2.89, "resistivity_times_mean_free_path_along_best_axis_1e-16_ohm_m2": 21.9, "resistivity_times_mean_free_path_along_worst_axis_1e-16_ohm_m2": 24.0}, "structure": {"cell": {"a": 6.952, "c": 3.786}, "sites": [["Zr", "1a", 0, 0, 0], ["Ir", "3j", 0.5322, 0.4678, 0], ["Ir", "3k", 0.1941, 0.8059, 0.5], ["Si", "1c", "1/3", "2/3", 0], ["Si", "3k", 0.8032, 0.1968, 0.5]], "relaxed_in": "r²SCAN", "starting_structure": "a guess, made by putting other elements into another crystal's structure, and relaxing or resizing it with learned potentials"}, "ground_state": {"method": "r²SCAN", "program": "dft", "energy_above_hull_meV_per_atom": 17, "magnetic_order": "none"}, "notes_on_the_results": {"notes": ["The plasma frequency is 2.37 eV in the ab plane and 2.89 along c, with a root mean square of 2.55. On their own k-mesh, these sums have 0.49 states per eV and atom at the Fermi level.", "The resistivity times λ is 24.0 × 10⁻¹⁶ Ω m² in the ab plane and 21.9 along c, with a harmonic mean of 23.3."]}, "run_times": {"this_property": ["r²SCAN single point with band energies (11 atoms, 396 k-points, bands at 56 k-points): 30 s on 4 vCPUs (AMD EPYC).", "r²SCAN single point with band energies, 2 runs (11 atoms, 396 k-points): 12 s (bands at 126 k-points) and 22 s (bands at 320 k-points) on 16 vCPUs (AMD EPYC).", "BoltzTraP2, band interpolation and Boltzmann transport, 2 runs (11 atoms, 6 bands): 4 s (56 irreducible k-points) and 5 s (126 irreducible k-points) on 4 vCPUs (Intel Xeon).", "Together these used 12 vCPU-minutes."]}}